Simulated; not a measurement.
{"property": "binding of a point defect to a dislocation", "host": "Zr", "host_structure": "hcp", "dislocation": "prismatic ⟨a⟩ edge dislocation", "burgers_vector": "1/3⟨11-20⟩, 3.18 Å long", "line": "[0001]", "glide_plane": "{1-100}", "defect": "Os in place of Zr", "series": ["Substitutes for Zr, and its vacancy, at the prismatic ⟨a⟩ edge dislocation in Zr, by defect", "Os in place of Zr at the dislocations of Zr, by dislocation", "Substitutional Os at the prismatic ⟨a⟩ edge dislocation in hcp elements, by host"], "definition": "The defect's energy in the perfect crystal less that at its best place found at the core, each over the same cell without it, so that a positive value means attraction. The defect is defined by the atoms added and removed, and may take any shape.", "cell": "A periodic cell of 648 atoms, 10.2 Å long along the line, has two straight dislocations of opposite sign. Each lies 25 Å from the nearest other, and the cell was strained to cancel its mean normal stresses across the line, which leaves shear stresses of up to 0.1 GPa. Like dislocations repeat every 43 Å on a glide plane, which makes a split or spread core narrower than a lone one. One dislocation takes the defect.", "method": "Plane-wave PAW DFT in our DFT code, at 0 K, with no vibrations or spin–orbit coupling. Every run has a cutoff of 330 eV (the middle of its fade, and below the program's default for many elements) and Gaussian smearing of 0.25 eV. PBEsol relaxed the structures, at its own lattice. The values in r²SCAN and RPBE are single points on those, scaled to each one's own volume. Each supercell's energy follows our DFT code's search for lower electronic states, magnetic ones included. The reference is a perfect supercell of 256 atoms with the same length along the line. Forces are under 0.02 eV/Å, with the atoms over 13 Å across the line from the defect held, on a 1×1×2 k-mesh that is shifted by a quarter step. Half-shifted meshes of 2×2×6 and 3×3×6 in the two cells, run from the same moments with no new search, change PBEsol's binding by +0.03 eV, which is added to each method's value. They also decide between places within 0.08 eV.", "search": "At the core the learned potential PET-MAD made 47 relaxations, from unlike sites and from random leaps. DFT relaxed 4 structures: the lowest of those and some sites picked for their strain or bonding. The perfect crystal was searched likewise, with 2 in DFT.", "known_errors": "This kind of calculation narrowly missed its check against measurements. r²SCAN gave 9 of 13 bindings within a factor of 1.5 (median error 18%), while H in Al, N in Fe, O in Ta and Ag in Al were 36 to 70% too weak. Differences between like cases had 13 of 16 signs right, but a median error of 53%, where 50% was allowed. That covers only the hosts Al, Fe, Ni, Cu, Ag, Ta and W. In a test with embedded-atom potentials, this cell bound a vacancy 27% more strongly in Mg and 57% more strongly in Zr than a cell over twice as wide. In 5 DFT repeats, a line at least half as long again changed the binding by 0.015 eV (3%) on average. In 11 random cases, a search twice as wide and from another seed changed none by over 0.03 eV (3%). On nine bindings in Al, Cu, Mo and W, eight of them in smaller cells, r²SCAN in VASP differed by 0.012 eV (2%) on average, and by at most 0.035 eV (9%). On 27 in Al, Nb and Ta it differed by 0.029 eV (4%) on average, and most for Fe, whose moments differed too: by 0.12 eV (14%) in Ta, and by 0.23 eV in Nb, where our DFT code found no binding. In 58 tests of r²SCAN, PBEsol and RPBE on small cells, these settings gave forces within 0.5% of those at 600 eV with the default cores.", "binding_energy_eV": {"PBEsol": 1.27, "r²SCAN": 1.63, "RPBE": 1.48}, "agreement": "All find attraction. They span 0.36 eV, or 25% of their mean size.", "by_place": {"about": "PBEsol's binding at each unlike place that it relaxed, on the relaxations' mesh, plus the finer meshes' change of the best place's binding. So the other rows can be 0.1 eV off.", "columns": ["x from the core's middle (Å)", "y", "the clean site's volume (% over the crystal's)", "nearest atoms", "binding (eV)"], "rows": [[0.6, -1.5, -4.2, "8 Zr at 2.60–2.93 Å", 1.27], [19.3, 2.6, 0.0, "10 Zr at 2.75–3.43 Å", 0.12, "between the dislocations"], [1.4, 1.5, 9.0, "7 Zr at 2.66–3.01 Å", -0.11]]}, "structures_in_PBEsol": {"about": "Of the main states. Atoms are given in Å from the guest, with z along the line, and at the core y normal to {1-100}. The crystal's nearest neighbours are 3.17 Å apart. A Löwdin charge depends on its basis, and suits only a comparison of the two places.", "clean_core": {"atoms_unlike_the_crystal's_by_common_neighbour_analysis_in_5.12_ang_of_line": {"other": 16}}, "at_the_core": {"ang_from_the_core's_middle": 1.6, "side": "the extra half-plane's (compressed)", "clean_site's_Voronoi_volume_percent_over_the_crystal's": -4.2, "nearest_atoms": "8 Zr at 2.60–2.93 Å", "ang_off_its_site": 0.37, "host_atoms_that_moved_over_0.3_bonds": 0, "Lowdin_charge_e": 0.08, "moment_added_to_the_cell_muB": 0.0, "atoms": ["Os 0.00 0.00 0.00", "Zr -2.60 0.04 0.01", "Zr 2.72 0.06 0.00", "Zr 0.51 -1.46 2.39", "Zr 0.51 -1.46 -2.39", "Zr 0.52 2.80 0.01", "Zr -1.05 1.27 -2.39", "Zr -1.10 -2.71 0.00", "Zr -1.06 1.27 2.41", "Zr 1.95 -2.84 0.00", "Zr 1.85 1.32 -2.74", "Zr 1.85 1.32 2.75", "Zr -2.54 -1.55 -2.55", "Zr -2.54 -1.55 2.57", "Zr -2.85 3.05 0.00", "Zr 3.44 -1.64 -2.53", "Zr 3.43 -1.64 2.54"]}, "in_the_perfect_crystal": {"nearest_atoms": "10 Zr at 2.75–3.36 Å", "ang_off_its_site": 0.49, "host_atoms_that_moved_over_0.3_bonds": 0, "Lowdin_charge_e": 0.11, "moment_added_to_the_cell_muB": 0.0, "atoms": ["Os 0.00 0.00 0.00", "Zr 1.16 2.50 0.00", "Zr 2.74 -0.24 0.00", "Zr -0.55 1.47 -2.41", "Zr 1.00 -1.21 -2.41", "Zr -0.55 1.47 2.42", "Zr 1.00 -1.21 2.42", "Zr -3.16 -0.09 0.00", "Zr -1.67 -2.70 0.00", "Zr 1.26 -3.12 0.00", "Zr -2.07 2.65 0.00", "Zr -2.05 -1.19 -2.61", "Zr -2.05 -1.19 2.62", "Zr 2.66 1.54 -2.55", "Zr 2.67 1.54 2.56"]}}, "run_times": ["PBEsol relaxation of the host alone in the dipole's cell, with a search for lower electronic states, in our DFT code (648 atoms): 279 s on one H100.", "a search of a defect's sites and shapes, with the learned potential PET-MAD, 2 runs (256 to 648 atoms): 100 to 160 s each on 16 vCPUs (AMD EPYC).", "PBEsol relaxation of the defect in the dipole's cell, with a search for lower electronic states, in our DFT code, 4 runs (648 atoms): 229 to 241 s each on one H100.", "PBEsol single point of the host alone in the dipole's cell, on a finer mesh, in our DFT code (648 atoms): 116 s on one H100.", "PBEsol single point of the defect in the dipole's cell, on a finer mesh, in our DFT code (648 atoms): 93 s on one H100.", "r²SCAN single point of the defect in the dipole's cell, with a search for lower electronic states, in our DFT code (648 atoms): 465 s on one H100.", "r²SCAN single point of the host alone in the dipole's cell, with a search for lower electronic states, in our DFT code (648 atoms): 447 s on one H100.", "RPBE single point of the defect in the dipole's cell, with a search for lower electronic states, in our DFT code (648 atoms): 219 s on one H100.", "RPBE single point of the host alone in the dipole's cell, with a search for lower electronic states, in our DFT code (648 atoms): 210 s on one H100.", "PBEsol relaxation of the host alone in the perfect supercell, with a search for lower electronic states, in our DFT code (256 atoms): 39 s on one H100.", "PBEsol relaxation of the defect in the perfect supercell, with a search for lower electronic states, in our DFT code, 2 runs (256 atoms): 46 to 54 s each on one H100.", "PBEsol single point of the host alone in the perfect supercell, on a finer mesh, in our DFT code (256 atoms): 26 s on one H100.", "PBEsol single point of the defect in the perfect supercell, on a finer mesh, in our DFT code (256 atoms): 33 s on one H100.", "r²SCAN single point of the defect in the perfect supercell, with a search for lower electronic states, in our DFT code (256 atoms): 73 s on one H100.", "r²SCAN single point of the host alone in the perfect supercell, with a search for lower electronic states, in our DFT code (256 atoms): 64 s on one H100.", "RPBE single point of the defect in the perfect supercell, with a search for lower electronic states, in our DFT code (256 atoms): 48 s on one H100.", "RPBE single point of the host alone in the perfect supercell, with a search for lower electronic states, in our DFT code (256 atoms): 40 s on one H100."]}